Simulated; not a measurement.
{"formula": "Zr2Rh5As", "space_group": "Pbam", "property": "orbital make-up of the electronic states", "method": {"name": "r²SCAN, with Löwdin's projections of the states", "program": "our DFT code", "known_error": "In our tests on 61 crystals, our DFT code and VASP agreed within 0.05 eV on a centre and 1 point on a share nine times in ten, but another choice of orbitals often changes a share by 10 to 60% of itself, and typically moves a centre by 0.1 eV, or by 0.3 for an early metal's d and 0.7 for a metal's p."}, "notes": ["Our DFT code projects the states on free atoms' orbitals, made orthogonal by Löwdin's method, and our own script averages over energy, so counts and shares are approximate.", "A shell's centre is the mean energy of the middle 80% of its filled states, over all its element's atoms, and its marks are the means around their 10% and 90% points. Its count includes its share of the bonds, so a formally empty shell has one too.", "Energies are from the Fermi level, and states are counted down to −12 eV, or −17 for Zr 4d, As 4s and As 4p. A shell may have gaps between its marks, so its centre is a mean and needn't be a level. Weight in a distant band can pull a mark far out, and the centre too.", "Densities of states are of both spins, and are converged to about 5%, except beside narrow peaks and in dips. Those at the Fermi level are averaged over about 0.1 eV, so beside a steep edge they take in its tail.", "The rest of the states lies in shells that aren't named, such as most elements' outer s, or in no orbital, as between the atoms. Most metals' empty p shells aren't projected on, so their neighbours' counts and shares take in part of that weight."], "caution": "The crystal's structure or ground state is in some doubt; see the notes after the results.", "values": {"filled_shells": {"Zr 4d": {"electrons_per_atom": 2.8, "centre_eV": -3.48, "lower_mark_eV": -5.6, "upper_mark_eV": -1.4}, "Rh 4d": {"electrons_per_atom": 8.3, "centre_eV": -2.94, "lower_mark_eV": -4.9, "upper_mark_eV": -1.1}, "As 4s": {"electrons_per_atom": 1.5, "centre_eV": -12.74, "lower_mark_eV": -13.0, "upper_mark_eV": -7.8}, "As 4p": {"electrons_per_atom": 3.4, "centre_eV": -5.27, "lower_mark_eV": -6.6, "upper_mark_eV": -1.9}}, "states_at_the_fermi_level_per_eV_per_atom": 0.048, "mean_states_per_eV_per_atom_in_ranges_from_the_fermi_level": {"−1.5 to 0 eV": 0.7, "−0.3 to 0 eV": 0.34, "0 to 0.3 eV": 0.05, "0 to 1.5 eV": 0.54}, "shares_at_the_fermi_level_percent": {"Rh 4d": 84, "Zr 4d": 6, "As 4p": 4, "the rest": 5}, "states_at_the_fermi_level_per_eV_per_atom_of_its_element": {"Zr 4d": 0.011, "Rh 4d": 0.065, "As 4s": 0.002, "As 4p": 0.016}}, "structure": {"cell": {"a": 5.601, "b": 10.888, "c": 4.017}, "sites": [["Zr", "4g", 0.1785, 0.1421, 0], ["Rh", "2b", 0, 0, 0.5], ["Rh", "4g", 0.1885, 0.3939, 0], ["Rh", "4h", 0.0655, 0.7441, 0.5], ["As", "2d", 0, 0.5, 0.5]], "relaxed_in": "r²SCAN", "starting_structure": "a guess, made by putting other elements into another crystal's structure, and relaxing or resizing it with learned potentials"}, "ground_state": {"method": "r²SCAN", "program": "our DFT code", "energy_above_hull_meV_per_atom": 0, "magnetic_order": "none"}, "notes_on_the_results": {"notes": ["Within 1.5 eV of the Fermi level the density of states, per eV and atom and averaged over about 0.1 eV, is highest (1.32) at the lower end of that range. Within 1.5 eV of the Fermi level it is lowest (0.029) at +0.10 eV.", "The remaining notes are on the crystal's structure and ground state.", "The ground state's bands, in r²SCAN, touch or overlap only slightly, and that functional can close a real gap."]}, "run_times": {"this_property": ["Our DFT code, r²SCAN single point with density of states (16 atoms, 252 k-points, 1,152-point k-mesh for the density of states): 52 s on 16 vCPUs (AMD EPYC)."]}}